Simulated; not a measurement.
{"series": "Pairs of N on a site of O with a defect on a site of O in wurtzite ZnO, at the charge 0", "what_changes": "the partner", "about": "These values are gathered from the members' own records, and the series may have further members that aren't given here. A pair of members is compared in the methods that have both. The methods disagree on it if two put it in opposite orders, each by more than any stated margin, and it's otherwise too close to tell if one is within that margin. Signs are counted likewise. A percentage is null where the mean size is within the margin. Agreement between methods doesn't show that they're right.", "quantities": [{"quantity": "the relaxation volume, in Å³", "methods_and_checks": ["Plane-wave PAW DFT, from supercells' stresses, with each method on its own lattice. Against measurements, and as a share of their mean size, HSE06 missed the volumes of 12 dopants in Si, Ge, GaAs and diamond by 20% on average, the pressure shifts of 16 levels in Si, Ge, GaAs and InP by 19%, and the traceless dipoles of 6 defects in Si and diamond by 26%, with every clear sign right. Most of those levels' shifts are largely the band's own. No other host was checked, and so no oxide or nitride."], "members": [{"member": "F on a site of O", "HSE06": 5.6, "DD-r²SCAN": 5.0, "r²SCAN": 5.0}, {"member": "S on a site of O", "HSE06": 13.0, "DD-r²SCAN": 13.0, "r²SCAN": 12.1}], "agreement": {"margin": 0.7, "all methods": {"on_each_member's_sign": {"agree": 2, "disagree": 0}, "on_each_pair's_order": {"agree": 1, "disagree": 0}}, "DD-r²SCAN against HSE06": {"on_each_member's_sign": {"agree": 2, "disagree": 0}, "on_each_pair's_order": {"agree": 1, "disagree": 0}, "mean_difference": -0.3, "mean_absolute_difference_as_percent_of_the_mean_size": 3.2, "mean_absolute_difference_in_changes_between_members_as_percent_of_their_mean_size": 8.1}, "r²SCAN against HSE06": {"on_each_member's_sign": {"agree": 2, "disagree": 0}, "on_each_pair's_order": {"agree": 1, "disagree": 0}, "mean_difference": -0.75, "mean_absolute_difference_as_percent_of_the_mean_size": 8.1, "mean_absolute_difference_in_changes_between_members_as_percent_of_their_mean_size": 4.1}}}]}